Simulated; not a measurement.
{"series": "Paramagnetic pairs with Li on a site of Ga in wurtzite GaN, at the charge -1", "what_changes": "its partner (a small v is a vacancy)", "about": "These values are gathered from the members' own records, and the series may have further members that aren't given here. A pair of members is compared in the methods that have both. The methods disagree on it if two put it in opposite orders, each by more than any stated margin, and it's otherwise too close to tell if one is within that margin. Signs are counted likewise. A percentage is null where the mean size is within the margin. Agreement between methods doesn't show that they're right.", "quantities": [{"quantity": "the principal hyperfine coupling of ⁶⁹Ga, for the shell and along the axis where it's largest in HSE06, in MHz", "methods_and_checks": ["These are calculated by DFT in VASP, in HSE06, a dielectric-dependent PBE0, r²SCAN and PBEsol, all at HSE06's static structure, with no spin–orbit coupling. Even in the hybrids, a small isotropic part can be off by tens of per cent or more for that reason, as each record's tests on radicals show. Each cell has one k-point. For the same spin density a coupling goes as 1/S. Against measured couplings, HSE06's median error in size was 7% for nuclei other than transition-metal guests' own, which passed our check, and 39% for those, which missed it: d³ and d⁵ ions were too small, and the d⁷ and d⁸ ions of Co, Ni and Cu too large."], "members": [{"member": "Al_Ga, S = 1/2", "HSE06": -94.5, "DD-PBE0": -90.0, "r²SCAN": -92.7, "PBEsol": -70.2}, {"member": "As_N, S = 1/2", "HSE06": -14.0, "DD-PBE0": -13.9, "r²SCAN": -17.4, "PBEsol": -15.2}, {"member": "B_Ga, S = 1/2", "HSE06": -96.9, "DD-PBE0": -92.4, "r²SCAN": -99.6, "PBEsol": -79.4}, {"member": "Fe_Ga, S = 3", "note": "another state is lower", "HSE06": -16.7, "DD-PBE0": -16.1, "r²SCAN": -17.0, "PBEsol": -12.4}, {"member": "In_Ga, S = 1/2", "HSE06": -93.9, "DD-PBE0": -89.1, "r²SCAN": -91.8, "PBEsol": -67.7}, {"member": "Mg_Ga, S = 1", "HSE06": -52.8, "DD-PBE0": -51.0, "r²SCAN": -54.8, "PBEsol": -45.5}, {"member": "Mn_Ga, S = 3/2", "HSE06": 43.8, "DD-PBE0": 44.4, "r²SCAN": 51.9, "PBEsol": 52.5}, {"member": "P_N, S = 1/2", "HSE06": -27.0, "DD-PBE0": -25.2, "r²SCAN": -30.1, "PBEsol": -14.6}, {"member": "Sc_Ga, S = 1/2", "HSE06": -102.0, "DD-PBE0": -97.6, "r²SCAN": -101.0, "PBEsol": -74.8}, {"member": "Zn_Ga, S = 1", "HSE06": -51.7, "DD-PBE0": -49.5, "r²SCAN": -52.9, "PBEsol": -43.3}], "agreement": {"margin": 1.0, "all methods": {"on_each_member's_sign": {"agree": 10, "disagree": 0}, "on_each_pair's_order": {"agree": 41, "disagree": 2, "too_close_to_tell": 2}}, "DD-PBE0 against HSE06": {"on_each_member's_sign": {"agree": 10, "disagree": 0}, "on_each_pair's_order": {"agree": 44, "disagree": 0, "too_close_to_tell": 1}, "mean_difference": 2.53, "mean_absolute_difference_as_percent_of_the_mean_size": 4.3, "mean_absolute_difference_in_changes_between_members_as_percent_of_their_mean_size": 3.9}, "r²SCAN against HSE06": {"on_each_member's_sign": {"agree": 10, "disagree": 0}, "on_each_pair's_order": {"agree": 43, "disagree": 0, "too_close_to_tell": 2}, "mean_difference": 0.03, "mean_absolute_difference_as_percent_of_the_mean_size": 4.3, "mean_absolute_difference_in_changes_between_members_as_percent_of_their_mean_size": 6.9}, "PBEsol against HSE06": {"on_each_member's_sign": {"agree": 10, "disagree": 0}, "on_each_pair's_order": {"agree": 41, "disagree": 2, "too_close_to_tell": 2}, "mean_difference": 13.5, "mean_absolute_difference_as_percent_of_the_mean_size": 23.2, "mean_absolute_difference_in_changes_between_members_as_percent_of_their_mean_size": 21.1}}}, {"quantity": "the principal hyperfine coupling of ¹⁴N, for the shell and along the axis where it's largest in HSE06, in MHz", "methods_and_checks": ["These are calculated by DFT in VASP, in HSE06, a dielectric-dependent PBE0, r²SCAN and PBEsol, all at HSE06's static structure, with no spin–orbit coupling. Even in the hybrids, a small isotropic part can be off by tens of per cent or more for that reason, as each record's tests on radicals show. Each cell has one k-point. For the same spin density a coupling goes as 1/S. Against measured couplings, HSE06's median error in size was 7% for nuclei other than transition-metal guests' own, which passed our check, and 39% for those, which missed it: d³ and d⁵ ions were too small, and the d⁷ and d⁸ ions of Co, Ni and Cu too large."], "members": [{"member": "Al_Ga, S = 1/2", "HSE06": 103.0, "DD-PBE0": 97.5, "r²SCAN": 118.0, "PBEsol": 67.2}, {"member": "As_N, S = 1/2", "HSE06": 23.0, "DD-PBE0": 22.6, "r²SCAN": 25.9, "PBEsol": 21.2}, {"member": "B_Ga, S = 1/2", "HSE06": 109.0, "DD-PBE0": 104.0, "r²SCAN": 129.0, "PBEsol": 77.3}, {"member": "Fe_Ga, S = 3", "note": "another state is lower", "HSE06": 16.9, "DD-PBE0": 16.0, "r²SCAN": 19.4, "PBEsol": 11.1}, {"member": "In_Ga, S = 1/2", "HSE06": 102.0, "DD-PBE0": 95.5, "r²SCAN": 115.0, "PBEsol": 64.9}, {"member": "Mg_Ga, S = 1", "HSE06": 48.9, "DD-PBE0": 45.6, "r²SCAN": 54.0, "PBEsol": 28.7}, {"member": "Mn_Ga, S = 3/2", "HSE06": -9.06, "DD-PBE0": -7.48, "r²SCAN": -6.69, "PBEsol": -4.82}, {"member": "P_N, S = 1/2", "HSE06": 20.8, "DD-PBE0": 20.5, "r²SCAN": 23.7, "PBEsol": 19.5}, {"member": "Sc_Ga, S = 1/2", "HSE06": 102.0, "DD-PBE0": 95.8, "r²SCAN": 115.0, "PBEsol": 64.1}, {"member": "Zn_Ga, S = 1", "HSE06": 49.1, "DD-PBE0": 45.8, "r²SCAN": 54.1, "PBEsol": 28.2}], "agreement": {"margin": 1.0, "all methods": {"on_each_member's_sign": {"agree": 10, "disagree": 0}, "on_each_pair's_order": {"agree": 41, "disagree": 0, "too_close_to_tell": 4}}, "DD-PBE0 against HSE06": {"on_each_member's_sign": {"agree": 10, "disagree": 0}, "on_each_pair's_order": {"agree": 41, "disagree": 0, "too_close_to_tell": 4}, "mean_difference": -2.98, "mean_absolute_difference_as_percent_of_the_mean_size": 5.6, "mean_absolute_difference_in_changes_between_members_as_percent_of_their_mean_size": 6.6}, "r²SCAN against HSE06": {"on_each_member's_sign": {"agree": 10, "disagree": 0}, "on_each_pair's_order": {"agree": 41, "disagree": 0, "too_close_to_tell": 4}, "mean_difference": 8.18, "mean_absolute_difference_as_percent_of_the_mean_size": 14.0, "mean_absolute_difference_in_changes_between_members_as_percent_of_their_mean_size": 14.2}, "PBEsol against HSE06": {"on_each_member's_sign": {"agree": 10, "disagree": 0}, "on_each_pair's_order": {"agree": 41, "disagree": 0, "too_close_to_tell": 4}, "mean_difference": -18.8, "mean_absolute_difference_as_percent_of_the_mean_size": 33.7, "mean_absolute_difference_in_changes_between_members_as_percent_of_their_mean_size": 38.0}}}]}